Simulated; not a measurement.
{"reaction": "Ru(acac)3 + CH3 → Ru(CH3C(O)CHC(CH2)O)(acac)2 + CH4", "what": "Abstraction in the gas: CH3 takes H from C.", "abbreviations": {"acac": "acetylacetonate, C5H7O2"}, "about": "One reaction of two uncharged molecules in the gas. The first is a precursor for atomic layer or chemical vapour deposition, a fragment of one or the product of its earlier exchanges, and the other a co-reactant, etchant, by-product or radical that it may meet. Such reactions run where doses overlap, and are only analogues of those on a surface. The reaction was listed by rule, so the same pair may react faster in another way, and its molecules may never have been made. Each is taken as a monomer, though some, such as BH3 and many of Al's, dimerise. Formulas show which atoms are joined, and no multiple bonds.", "method": {"program": "PySCF 2.15.1, in Gaussian basis sets with density fitting. Elements beyond Kr have scalar-relativistic core potentials, and lighter ones no relativity.", "search": "The learned potential OrbMol-v2 searched each molecule's shapes, conformers and spins. It sought the path from random guesses with the bonds half made, and by drawing the free molecules together, and followed each saddle down on both sides. Isomers of one complex are taken to interconvert freely.", "structures": "The lowest few forms of each molecule and the lowest path's saddles were relaxed in ωB97X-D3(BJ), in def2-TZVP with def2-SVP on C and H. So were that path's intermediates, and the reactants' complex and the deepest one where the potential binds them by over 34 kJ/mol, in one whole spin. That functional also gave the harmonic vibrations (by finite differences), the dipoles, the Mayer bond orders and the Hirshfeld charges, whose free atoms are spherical, spin-restricted Hartree–Fock ones.", "energies": "Single points on those structures in def2-TZVPD, with no counterpoise correction. ωB97M-V is the main method, and each molecule has the spin that is lowest in it. Open shells are unrestricted, and so is a singlet saddle, pair's complex or molecule with a partly filled d shell, where ωB97X-D3(BJ) finds that lower. Those states were tested for stability only in that functional, from which the others start. The d⁰ molecules of Cr, Ru and Os were tested too, unless a doubt says otherwise, but are taken as open shells only where all four functionals prefer that by 8 kJ/mol or more, since exact exchange favours it. Other singlet molecules are restricted and untested. r²SCAN has no exact exchange, and usually puts barriers too low. Spin–orbit coupling is left out, but for the levels of free O, OH and halogen atoms, which are from separate first-order PBE0 runs in our DFT code.", "thermal_terms": "Ideal gases at 1 bar, of rigid rotors with unscaled harmonic vibrations, each in one conformer. The entropy of modes under about 100 cm⁻¹ is damped by Grimme's formula. All the methods share these terms.", "rates": "Transition-state theory from the free reactants over each saddle, with Eckart's tunnelling. That is in series with their meeting, as hard spheres 5 Å across, and with the products' parting, by detailed balance with such a meeting (or for a single product, with its falling apart at kT/h). They're forward rates, in the limit of high pressure, with any complex in a steady state. An error of 10 kJ/mol changes one eightfold at 300 °C. The shared entropies' error can be tenfold too, and isn't in the spread."}, "known_errors": ["Against measurements on small molecules, ωB97M-V missed three of our five marks. Its reaction enthalpies are off by 7 kJ/mol on average (8%) in 27 cases with no transition metal, which passed, and by 20 (24%) in 14 with one, which missed. Its 16 rates of abstraction are off threefold on average, which passed. Its 12 other rates are off twentyfold, and their changes between like cases by 106%, which missed. The worst are its only two of transition metals: Ti(NMe2)4 with NH3 is ten million times too slow, for no known reason, and Fe(CO)4 with H2, which changes spin, 20,000 times too fast. Its 20 activation energies are off by 7 kJ/mol (42%), which missed. In that order CCSD(T), which lacks that Ti case, is off by 6%, 16%, elevenfold, eightfold and 21%. Four more cases have no calculated rate. Nearly all the rates are of silanes and germanes, and none is of Mo, W, Ru, Rh or Ir, nor of an exchange between centres, a silylation, an addition to an oxo or a transfer of O.", "In 47 random cases with a rate, most of them small, a separate search from other random starts gave one over ten times higher in 1 (2%), by 300,000 times, and over ten times lower in 2.", "DFT refines only the potential's lowest saddle for a stage, unless that fails. "], "molecules": {"Ru(acac)3": {"spin": "doublet", "reacting_bonds": ["C–H 1.10 Å, order 0.96"], "charges_e": ["Ru +0.57", "C -0.11"], "dipole_D": 0.9, "symmetry_number": 2}, "CH3": {"spin": "doublet", "dipole_D": 0.0, "symmetry_number": 6}, "Ru(CH3C(O)CHC(CH2)O)(acac)2": {"spin": "triplet", "other_spins_over_it_kJ_mol": {"singlet, as one determinant that mixes spins (⟨S²⟩ is 1.01 in ωB97M-V), so the pure spin's gap can be twice this": {"ωB97M-V": 2.7, "PW6B95-D3(BJ)": 4.7, "PBE0-D3(BJ)": 4.4, "r²SCAN-D4": 8.4}}, "charges_e": ["Ru +0.57"], "dipole_D": 1.13, "symmetry_number": 1}, "CH4": {"spin": "singlet", "reacting_bonds": ["C–H 1.10 Å, order 1.00"], "dipole_D": 0.0, "symmetry_number": 12}}, "reaction_enthalpy_at_298_K_kJ_mol": {"ωB97M-V": -48.1, "PW6B95-D3(BJ)": -60.1, "PBE0-D3(BJ)": -54.6, "r²SCAN-D4": -62.8, "range": "14.7 kJ/mol, 26% of their mean size", "signs": "agree"}, "of_which_zero_point_kJ_mol": 4.8, "reaction_entropy_at_298_K_J_mol_K": -10.2, "ωB97M-V_reaction_free_energy_at_1_bar_kJ_mol": {"100 °C": -44.4, "200 °C": -43.4, "300 °C": -42.3, "400 °C": -41.2}, "paths": [{"whole_spin": "triplet", "tries": 224, "path": "The lowest found. A lower one may exist.", "stages": [{"saddle_between": "the reactants' complex and the products' complex, by descents on the potential, whose saddle is like this one", "imaginary_mode_cm-1": "1683i", "enthalpy_over_the_free_reactants_at_298_K_kJ_mol": {"ωB97M-V": 35.7, "PW6B95-D3(BJ)": 24.1, "PBE0-D3(BJ)": 18.5, "r²SCAN-D4": 15.6, "range": "20.1 kJ/mol, 86% of their mean size", "signs": "agree"}, "of_which_zero_point_kJ_mol": -1.7, "entropy_at_298_K_J_mol_K": -146.6, "parting": ["C–H 1.29 Å, order 0.56"], "forming": ["C–H 1.41 Å, order 0.49"], "charge_on_the_first_reactants_atoms_e": -0.01, "spin_on_them": 1.46, "structure_Å": "Ru 0.00 0.00 0.00; C 1.83 -2.50 2.86; H 0.95 -2.76 3.46; H 2.62 -3.26 2.88; H 2.31 -1.48 3.50; C 1.50 -1.95 1.53; O 0.43 -1.24 1.50; C 2.35 -2.20 0.44; H 3.21 -2.84 0.62; C 2.12 -1.79 -0.89; C 3.02 -2.28 -1.99; H 3.83 -2.93 -1.61; H 3.46 -1.41 -2.50; H 2.42 -2.83 -2.73; O 1.16 -1.04 -1.28; C -1.84 2.48 2.95; H -1.44 3.27 3.61; H -2.27 1.68 3.56; H -2.65 2.90 2.33; C -0.78 1.90 2.05; O -1.21 1.01 1.25; C 0.55 2.36 2.15; H 0.74 3.15 2.89; C 1.65 1.95 1.37; C 2.99 2.62 1.58; H 3.00 3.27 2.46; H 3.76 1.85 1.68; H 3.23 3.21 0.69; O 1.64 1.06 0.47; C -3.78 -1.59 -1.25; H -3.46 -2.57 -1.63; H -4.58 -1.19 -1.89; H -4.18 -1.74 -0.23; C -2.59 -0.67 -1.17; O -1.62 -1.11 -0.49; C -2.62 0.56 -1.87; H -3.53 0.80 -2.42; C -1.55 1.45 -1.99; C -1.68 2.66 -2.88; H -1.45 3.57 -2.29; H -0.93 2.60 -3.68; H -2.68 2.75 -3.32; O -0.40 1.34 -1.43; C 2.76 -0.31 4.12; H 1.98 0.41 3.86; H 3.73 -0.12 3.65; H 2.82 -0.56 5.19"}], "lowest_complexes_found": [{"what": "the reactants' complex", "enthalpy_over_the_free_reactants_at_298_K_kJ_mol": {"ωB97M-V": -8.9, "PW6B95-D3(BJ)": -9.2, "PBE0-D3(BJ)": -9.2, "r²SCAN-D4": -7.8, "range": "1.4 kJ/mol, 16% of their mean size", "signs": "agree"}, "entropy_at_298_K_J_mol_K": -104.8, "parting": ["C–H 1.10 Å, order 0.95"], "forming": ["C–H 2.97 Å, order 0.02"], "charge_on_the_first_reactants_atoms_e": 0.01, "spin_on_them": 1.03}]}], "rates": {"°C": [100, 200, 300, 400], "log10_rate_constant_cm3_per_molecule_and_s": {"ωB97M-V": [-18.2, -17.4, -16.8, -16.3], "PW6B95-D3(BJ)": [-16.7, -16.2, -15.7, -15.4], "PBE0-D3(BJ)": [-16.0, -15.6, -15.2, -15.0], "r²SCAN-D4": [-15.6, -15.3, -15.0, -14.7], "range": [2.6, 2.1, 1.8, 1.6]}, "ωB97M-V_log10_chance_per_collision": [-9.0, -8.2, -7.6, -7.2], "ωB97M-V_limited_at_300_°C_by": "a saddle", "ωB97M-V_tunnelling_factor_at_the_highest_saddle": [7.7, 3.3, 2.2, 1.8]}, "run_times": ["search over shapes, conformers and spins, with the learned potential OrbMol-v2, 2 runs (42 to 43 atoms): 239 to 491 s each on 16 vCPUs (AMD EPYC).", "ωB97X-D3(BJ) relaxations and vibrations, and single points in four functionals, in PySCF, 2 runs (42 to 43 atoms): 23,946 to 43,466 s each on 32 vCPUs (AMD EPYC, Intel Xeon).", "search over shapes, conformers and spins, with the learned potential OrbMol-v2, 2 runs (4 to 5 atoms): 9 to 13 s each on 4 vCPUs (AMD EPYC, Intel Xeon).", "ωB97X-D3(BJ) relaxations and vibrations, and single points in four functionals, in PySCF, 2 runs (4 to 5 atoms): 15 to 17 s each on 4 vCPUs (AMD EPYC).", "search for a reaction's path, with the learned potential OrbMol-v2 (47 atoms): 2,778 s on 16 vCPUs (AMD EPYC).", "ωB97X-D3(BJ) saddle search and vibrations, and single points in four functionals, in PySCF (47 atoms): 27,641 s on 32 vCPUs (AMD EPYC).", "ωB97X-D3(BJ) relaxation of a complex, its vibrations, and single points in four functionals, in PySCF (47 atoms): 31,262 s on 32 vCPUs (AMD EPYC).", "search for a reaction's path, with the learned potential OrbMol-v2 (47 atoms): 2,044 s on 32 vCPUs (AMD EPYC)."]}